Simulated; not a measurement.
{"title": "Ordered monolayers of R–SO₃H (R = phenyl) on bare Cu(100)", "method": "Plane-wave PAW DFT in VASP 6.6.1, at 0 K with no vibrations. rev-vdW-DF2 relaxed the structures, and r²SCAN+rVV10, optB88-vdW and BEEF-vdW are single points on those. The three vdW-DFs use VASP's recommended PAW datasets at 500 eV, and r²SCAN+rVV10 harder ones at 600 eV. The single points have real-space projectors, a dipole correction and on a metal a finer mesh of k-points than the relaxations. Smearing is Gaussian, of 0.15 eV on a metal and otherwise 0.03, and energies are extrapolated to none. At each density, rigid molecules with extended chains were packed from random starts, the learned potential PET-MAD-S with D3 relaxed and varied the best of those, and DFT relaxed the lowest few. The free molecule is the lowest of up to four conformers, with its chain extended.", "known_errors": "This kind of calculation missed our marks against measured monolayers, each of which was compared at its measured density, or else at the one with the lowest energy per molecule. For 33 layers the change of work function was off by 0.5 to 0.6 eV (69 to 87%, by the functional), mostly too negative, which is about as poor as guessing one value. Only 8 of those were measured from a clean face, and there rev-vdW-DF2 was off by 0.4 eV (56%). The tilts of 22 were off by 23° (109%), mostly too large. The thicknesses of 13 were off by 18%, and the densities of 18 by 19%, both mostly too small. The energies are unchecked. A second, harder search of 55 random layers found a packing over 0.1 eV lower for 3 of them, by up to 0.3 eV (16%). It moved their changes of work function, which depend strongly on the packing, by about 0.14 eV (12%) on average, and by up to 1.6 eV. Finer k-points moved 16 layers' energies by at most 0.02 eV (0.3% on average). The layer is a perfect crystal with at most three molecules in its cell, on a flat face. So small a cell can space the heads unevenly, which overstates a layer's crowding. A real layer has disordered chains, domains and pinholes, and may rebuild the face, as thiolates do on Cu, Ag and Au by binding adatoms. The search started from the stated form of the head, with acidic protons free to move, so another form may be lower. No barrier to forming the layer, or to its falling apart, was calculated. The energies leave out the entropy that a gas loses on binding, and any solvent, so they don't by themselves say which density forms. ", "face": {"name": "bare Cu(100)", "made": "The slab was cut from the bulk crystal, with 4 atomic layers. The lowest 2 are held at the bulk's places. It keeps the lattice constants of r²SCAN+rVV10, and was relaxed again in each layer's own cell."}, "molecule": {"formula": "C₆H₆O₃S", "smiles": "OS(=O)(=O)c1ccccc1", "R": "phenyl"}, "equation": "R–SO₃H → RSO₃* + ½ H₂", "notation": "* marks what is on the face, and a negative energy is downhill from the clean face and the gas. A tilt is from the face's normal, and the thickness runs from the clean face's highest atom to each molecule's highest, both other than H, and is averaged over the cell's molecules. The change of work function is that of the vacuum level over the face, against that under the slab.", "layers": [{"molecules_per_nm²": 5.26, "area_per_molecule_Å²": 19.0, "molecules_in_the_cell": 2, "k_points": "8×6", "energy_of_the_equation_per_molecule_eV": {"rev-vdW-DF2": -1.36, "r²SCAN+rVV10": -1.81, "optB88-vdW": -1.65, "BEEF-vdW": -0.71}, "energy_per_area_in_rev-vdW-DF2_eV_per_nm²": -7.2, "change_of_work_function_eV": {"rev-vdW-DF2": -1.74, "r²SCAN+rVV10": -1.79, "optB88-vdW": -1.7, "BEEF-vdW": -1.57}, "work_function_of_the_clean_slab_eV": {"rev-vdW-DF2": 4.81, "r²SCAN+rVV10": 4.66, "optB88-vdW": 4.83, "BEEF-vdW": 4.74}, "tilt_of_each_tail_degrees": [8, 13], "thickness_Å": 7.0, "each_molecule's_bonds_to_the_face_Å": ["O–Cu 2.03, O–Cu 2.12, O–Cu 2.14, O–Cu 2.20", "O–Cu 1.99, O–Cu 2.06"], "packings_relaxed_with_the_potential": 78, "DFT's_other_packings_above_it_eV_per_molecule": [0.02]}, {"molecules_per_nm²": 4.51, "area_per_molecule_Å²": 22.2, "molecules_in_the_cell": 2, "k_points": "5×7", "energy_of_the_equation_per_molecule_eV": {"rev-vdW-DF2": -1.63, "r²SCAN+rVV10": -2.02, "optB88-vdW": -1.91, "BEEF-vdW": -1.21}, "energy_per_area_in_rev-vdW-DF2_eV_per_nm²": -7.3, "change_of_work_function_eV": {"rev-vdW-DF2": -1.97, "r²SCAN+rVV10": -2.04, "optB88-vdW": -1.98, "BEEF-vdW": -1.8}, "work_function_of_the_clean_slab_eV": {"rev-vdW-DF2": 4.81, "r²SCAN+rVV10": 4.65, "optB88-vdW": 4.83, "BEEF-vdW": 4.73}, "tilt_of_each_tail_degrees": [4, 5], "thickness_Å": 7.0, "each_molecule's_bonds_to_the_face_Å": ["O–Cu 2.07, O–Cu 2.09, O–Cu 2.22", "O–Cu 2.05, O–Cu 2.11, O–Cu 2.24"], "packings_relaxed_with_the_potential": 80, "DFT's_other_packings_above_it_eV_per_molecule": [0.0, 0.03]}, {"molecules_per_nm²": 3.94, "area_per_molecule_Å²": 25.4, "molecules_in_the_cell": 2, "k_points": "5×7", "energy_of_the_equation_per_molecule_eV": {"rev-vdW-DF2": -1.65, "r²SCAN+rVV10": -2.03, "optB88-vdW": -1.91, "BEEF-vdW": -1.33}, "energy_per_area_in_rev-vdW-DF2_eV_per_nm²": -6.5, "change_of_work_function_eV": {"rev-vdW-DF2": -2.0, "r²SCAN+rVV10": -2.09, "optB88-vdW": -1.96, "BEEF-vdW": -1.82}, "work_function_of_the_clean_slab_eV": {"rev-vdW-DF2": 4.82, "r²SCAN+rVV10": 4.66, "optB88-vdW": 4.83, "BEEF-vdW": 4.74}, "tilt_of_each_tail_degrees": [10, 12], "thickness_Å": 6.9, "each_molecule's_bonds_to_the_face_Å": ["O–Cu 2.14, O–Cu 2.17, O–Cu 2.22, O–Cu 2.27", "O–Cu 2.13, O–Cu 2.20, O–Cu 2.23, O–Cu 2.25"], "packings_relaxed_with_the_potential": 78, "DFT's_other_packings_above_it_eV_per_molecule": [0.0, 0.01]}], "between_the_densities": {"molecules_per_nm²_with_the_lowest_energy_per_molecule": {"rev-vdW-DF2": 3.94, "r²SCAN+rVV10": 3.94, "optB88-vdW": 3.94, "BEEF-vdW": 3.94}, "one_density_is_within_0.05_eV_of_the_lowest_in_every_method": true, "energy_of_each_added_molecule_eV": {"from 3.94 to 4.51 per nm²": {"rev-vdW-DF2": -1.4, "r²SCAN+rVV10": -2.0, "optB88-vdW": -1.9, "BEEF-vdW": -0.4}, "from 4.51 to 5.26 per nm²": {"rev-vdW-DF2": 0.2, "r²SCAN+rVV10": -0.5, "optB88-vdW": -0.1, "BEEF-vdW": 2.3}}, "note": "An added molecule's energy is a small difference between two layers, which magnifies their errors several times."}, "structure_of_one_layer": {"molecules_per_nm²": 4.51, "cell_Å": [[-7.552, 2.518, 0.0], [-2.518, -5.035, 0.0], [0.0, 0.0, 30.0]], "atoms_Å": ["Cu -6.29 -1.26 1.00 held", "Cu -5.04 0.00 2.78 held", "Cu -3.78 1.25 4.65", "Cu -5.03 -2.52 6.40", "Cu -6.29 1.26 1.00 held", "Cu -7.55 -2.52 2.78 held", "Cu -6.30 -1.25 4.64", "Cu -5.05 0.00 6.47", "Cu -3.78 -1.26 1.00 held", "Cu -2.52 0.00 2.78 held", "Cu -3.77 -3.79 4.63", "Cu -2.56 -2.51 6.45", "Cu -3.78 1.26 1.00 held", "Cu -5.04 -2.52 2.78 held", "Cu -3.78 -1.24 4.64", "Cu -2.52 -0.01 6.46", "Cu -1.26 -1.26 1.00 held", "Cu 0.00 0.00 2.78 held", "Cu -8.81 -1.26 4.65", "Cu -7.64 0.02 6.43", "Cu -3.78 -3.78 1.00 held", "Cu -2.52 -2.52 2.78 held", "Cu -1.27 -1.26 4.65", "Cu 0.09 -0.01 6.45", "Cu -8.81 -1.26 1.00 held", "Cu -7.55 0.00 2.78 held", "Cu -6.28 1.26 4.66", "Cu -7.49 -2.53 6.49", "O -5.31 -0.26 8.51", "S -6.59 -0.89 8.94", "O -7.78 -0.11 8.51", "O -6.71 -2.31 8.55", "C -6.58 -0.80 10.70", "C -7.58 -1.49 11.40", "C -7.60 -1.39 12.80", "C -6.65 -0.62 13.46", "C -5.66 0.06 12.75", "C -5.62 -0.02 11.35", "H -8.31 -2.09 10.86", "H -8.38 -1.92 13.35", "H -6.67 -0.55 14.56", "H -4.91 0.66 13.27", "H -4.86 0.50 10.77", "O -2.37 -4.85 8.54", "S -3.60 -4.10 8.91", "O -3.55 -2.69 8.45", "O -4.83 -4.81 8.49", "C -3.68 -4.10 10.67", "C -3.74 -2.90 11.38", "C -3.85 -2.95 12.77", "C -3.89 -4.18 13.43", "C -3.81 -5.37 12.71", "C -3.71 -5.34 11.32", "H -3.71 -1.95 10.83", "H -3.91 -2.01 13.33", "H -3.97 -4.20 14.52", "H -3.84 -6.33 13.22", "H -3.66 -6.27 10.73"]}, "run_times": ["rev-vdW-DF2 relaxation of a molecule in VASP, with the learned potential PET-MAD-S choosing the steps (16 atoms): 421 s on 32 vCPUs (Intel Xeon).", "single points of a molecule in VASP, in rev-vdW-DF2, optB88-vdW, BEEF-vdW (16 atoms): 269 s on 32 vCPUs (AMD EPYC).", "single points of a molecule in VASP, in r²SCAN+rVV10 (16 atoms): 225 s on 32 vCPUs (AMD EPYC).", "rev-vdW-DF2 relaxation of a molecule in VASP, with the learned potential PET-MAD-S choosing the steps (2 atoms): 160 s on 8 vCPUs (AMD EPYC).", "single points of a molecule in VASP, in rev-vdW-DF2, optB88-vdW, BEEF-vdW (2 atoms): 206 s on 8 vCPUs (AMD EPYC).", "single points of a molecule in VASP, in r²SCAN+rVV10 (2 atoms): 183 s on 8 vCPUs (AMD EPYC).", "search over packings with the learned potential PET-MAD-S and D3, 3 runs (54 to 62 atoms): 153 to 280 s each on 32 vCPUs (AMD EPYC, Intel Xeon).", "rev-vdW-DF2 relaxation in VASP, with the learned potential PET-MAD-S choosing the steps, 9 runs (54 to 62 atoms): 773 to 1,816 s each on 32 vCPUs (AMD EPYC, Intel Xeon).", "rev-vdW-DF2 relaxation in VASP, with the learned potential PET-MAD-S choosing the steps, 8 runs (24 to 32 atoms): 474 to 1,185 s each on 16 vCPUs (AMD EPYC, Intel Xeon).", "single points in VASP, in rev-vdW-DF2, optB88-vdW, BEEF-vdW, 4 runs (54 to 62 atoms): 1,610 to 2,150 s each on 32 vCPUs (AMD EPYC, Intel Xeon).", "single points in VASP, in r²SCAN+rVV10, 6 runs (24 to 62 atoms): 797 to 2,685 s each on 32 vCPUs (AMD EPYC, Intel Xeon).", "single points in VASP, in rev-vdW-DF2, with spin, 3 runs (54 to 62 atoms): 623 to 1,081 s each on 32 vCPUs (AMD EPYC, Intel Xeon).", "single points in VASP, in rev-vdW-DF2, optB88-vdW, BEEF-vdW, 4 runs (24 to 32 atoms): 1,375 to 3,294 s each on 16 vCPUs (AMD EPYC)."]}